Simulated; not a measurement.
{"series": "Pairs of Hf on a site of Y with a defect on a site of O in bixbyite Y2O3, at the charge 0", "what_changes": "the partner", "about": "These values are gathered from the members' own records, and the series may have further members that aren't given here. A pair of members is compared in the methods that have both. The methods disagree on it if two put it in opposite orders, each by more than any stated margin, and it's otherwise too close to tell if one is within that margin. Signs are counted likewise. A percentage is null where the mean size is within the margin. Agreement between methods doesn't show that they're right.", "quantities": [{"quantity": "the relaxation volume, in Å³", "methods_and_checks": ["Plane-wave PAW DFT, from supercells' stresses, with each method on its own lattice. Against measurements, and as a share of their mean size, HSE06 missed the volumes of 12 dopants in Si, Ge, GaAs and diamond by 20% on average, the pressure shifts of 16 levels in Si, Ge, GaAs and InP by 19%, and the traceless dipoles of 6 defects in Si and diamond by 26%, with every clear sign right. Most of those levels' shifts are largely the band's own. No other host was checked, and so no oxide or nitride."], "members": [{"member": "F on a site of O", "HSE06": -2.3, "DD-r²SCAN": -2.7, "r²SCAN": -2.7}, {"member": "N on a site of O", "HSE06": -5.6, "DD-r²SCAN": -5.7, "r²SCAN": -5.9}, {"member": "a vacancy of O", "HSE06": -4.6, "DD-r²SCAN": -4.8, "r²SCAN": -4.9, "HSEsol": -4.5}], "agreement": {"margin": 0.7, "all methods": {"on_each_member's_sign": {"agree": 3, "disagree": 0}, "on_each_pair's_order": {"agree": 3, "disagree": 0}}, "DD-r²SCAN against HSE06": {"on_each_member's_sign": {"agree": 3, "disagree": 0}, "on_each_pair's_order": {"agree": 3, "disagree": 0}, "mean_difference": -0.233, "mean_absolute_difference_as_percent_of_the_mean_size": 5.6, "mean_absolute_difference_in_changes_between_members_as_percent_of_their_mean_size": 9.1}, "r²SCAN against HSE06": {"on_each_member's_sign": {"agree": 3, "disagree": 0}, "on_each_pair's_order": {"agree": 3, "disagree": 0}, "mean_difference": -0.333, "mean_absolute_difference_as_percent_of_the_mean_size": 8.0, "mean_absolute_difference_in_changes_between_members_as_percent_of_their_mean_size": 3.0}}}]}